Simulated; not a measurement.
{"property": "nucleation of a metal on a surface: a small cluster, flat against heaped", "metal": "Ag", "atoms": 2, "substrate": "Al(111)", "series": ["Ag clusters on Al(111), by the number of atoms", "Clusters of 2 atoms on Al(111), by the metal", "Clusters of 2 Ag atoms, by the substrate"], "slab": "The slab was cut from the bulk crystal, and its lowest 32 atoms are held. Its cell has 64 atoms.", "method": "Plane-wave PAW DFT, with a dipole correction, a 3×3 k-mesh and 0.15 eV of Gaussian smearing, from which the energies are extrapolated to none. r²SCAN+rVV10 (cutoff 450 eV) chose the structures. RPBE (420 eV) and PBEsol (420 eV) relaxed those again wherever they give a value, with no wider search. Each of these has its own lattice constant. In the DFT code each final energy had a search for lower electronic states with collinear spins, which doesn't try every magnetic order. There is no spin–orbit, zero-point or thermal term, and no vibrations were calculated. The free atom is in each method's lowest state, which needn't be the real atom's.", "search": "The learned potentials PET-MAD-S v1.6.0 and PET-OMat-S v1.0.0 (with D3) relaxed 200 random, grown and altered starts, and any that split or came within 4.3 Å of its periodic image was dropped. r²SCAN+rVV10 at 450 eV on a 2×2 k-mesh shifted off Γ began to relax 10 of their low structures, and went on with 7, of which 4 had the full settings. A potential also chose some of the relaxations' steps, but every structure here ends on DFT's own forces (at most 0.06 eV/Å, or 0.08 in the other relaxed methods).", "definitions": "A cluster is heaped if an atom sits on top of others, or stands over 1.2 Å above one and clearly further from the slab, so an upright one counts. Any other is called flat, and can be tilted, puckered or even three-dimensional. Either may be a saddle. One under which a bond of the slab has parted counts apart, as reacted. Reactions, alloying and defects weren't searched for. But for their difference, the energies are of the lower of flat and heaped, and a positive binding is a gain.", "known_errors": "This method missed our own marks against measurements. In r²SCAN+rVV10, dimers' binding on metals had a median error of 47% (0.09 eV; always guessing the measured median gives 34%), too strong in 6 of 14, with the right sign in 10 of 11 changes over 0.1 eV. Lone atoms' binding, nearly all on metals, had a median error of 26% (0.53 eV; always guessing the measured median gives 15%), too strong in 21 of 26, with the right sign in 48 of 62 changes over 0.1 eV. Whether the flat cluster of six is the lower gave the observed wetting in 50 of 59 pairs, and wrongly said 'wets' in 9 and 'does not wet' in 0, while guessing that metals alone are wetted gets 50. No nitride, silica or passivated face was among these. A search of twice the effort from another seed, on 25 random pairs of this sort, ended over 0.1 eV lower for 8 of 129 structures and as much higher for 1 (by at most 1.2 eV, or 11% of that one's binding against free atoms). It found 6 forms that the first hadn't, and missed 3. With a denser mesh (and a metal one layer thicker) or a wider sheet, the binding per atom of 12 clusters of four against free atoms moved by at most 0.09 eV (2%). Heaped less flat moved by at most 0.11 eV (10% of its mean size), but for one case whose new search missed the lowest heap, by 2.0 eV.", "energies_eV": {"heaped less flat, for the whole cluster (positive if flat is lower)": {"r²SCAN+rVV10": 1.32, "RPBE": 0.91, "PBEsol": 1.38}, "binding per atom, against lone adatoms": {"r²SCAN+rVV10": 0.16, "RPBE": 0.09, "PBEsol": 0.15}, "binding of the last atom, against a lone adatom": {"r²SCAN+rVV10": 0.32, "RPBE": 0.18, "PBEsol": 0.3}, "energy per atom over the bulk metal": {"r²SCAN+rVV10": 0.62, "RPBE": 0.17, "PBEsol": 0.43}, "binding per atom, against free atoms": {"r²SCAN+rVV10": 2.55, "RPBE": 1.85, "PBEsol": 2.66}}, "agreement_on_the_sign": {"heaped less flat, for the whole cluster (positive if flat is lower)": "all 3 methods agree", "binding per atom, against lone adatoms": "all 3 methods agree"}, "structures_in_r²SCAN+rVV10": {"surface_cell_ang": [[11.28, 0.0], [5.64, 9.77]], "flat": {"shape": "a line", "raised_atoms": 0, "distances_between_neighbours_ang": [2.77], "each_atom's_nearest_in_the_slab_ang": ["Al 2.60, Al 2.62, Al 2.62", "Al 2.60, Al 2.61, Al 2.62"], "heights_over_the_clean_slab's_highest_atom_but_H_ang": [1.98, 1.98], "largest_move_of_a_slab_atom_but_H_ang": 0.1, "atoms'_Hirshfeld_moments_muB": [0.0, 0.0], "moment_of_the_cell_muB": 0.0, "work_function_eV": 4.02, "binding_within_the_cluster_lifted_off_and_frozen_eV": 1.62, "binding_of_that_frozen_cluster_to_the_slab_eV": 3.49, "distance_to_its_periodic_image_ang": 8.5, "atoms_from_its_middle_ang": ["Ag 1.39 0.00 0.00", "Ag -1.39 0.00 0.00"], "nearest_slab_atoms_ang": ["Al 1.43 1.68 -1.98", "Al -1.42 1.68 -1.98", "Al -2.89 -0.88 -1.95", "Al 2.90 -0.88 -1.95", "Al 0.00 -0.94 -2.02"]}, "heaped": {"shape": "a line", "raised_atoms": 1, "distances_between_neighbours_ang": [2.57], "each_atom's_nearest_in_the_slab_ang": ["Al 4.81", "Al 2.58, Al 2.58, Al 2.58"], "heights_over_the_clean_slab's_highest_atom_but_H_ang": [4.48, 1.91], "largest_move_of_a_slab_atom_but_H_ang": 0.08, "atoms'_Hirshfeld_moments_muB": [0.0, 0.0], "moment_of_the_cell_muB": 0.0, "work_function_eV": 4.18, "binding_within_the_cluster_lifted_off_and_frozen_eV": 1.77, "binding_of_that_frozen_cluster_to_the_slab_eV": 2.02, "distance_to_its_periodic_image_ang": 11.3, "atoms_from_its_middle_ang": ["Ag -0.01 0.02 1.29", "Ag 0.01 -0.02 -1.29"], "nearest_slab_atoms_ang": ["Al 0.01 1.68 -3.22", "Al 1.49 -0.87 -3.22", "Al -1.46 -0.87 -3.22"]}}, "lone_adatom": {"binding_against_the_free_atom_eV": {"r²SCAN+rVV10": 2.39, "RPBE": 1.76, "PBEsol": 2.5}, "in_r²SCAN+rVV10": {"each_atom's_nearest_in_the_slab_ang": ["Al 2.58, Al 2.58, Al 2.58"], "heights_over_the_clean_slab's_highest_atom_but_H_ang": [1.95], "largest_move_of_a_slab_atom_but_H_ang": 0.09, "atoms'_Hirshfeld_moments_muB": [0.0], "moment_of_the_cell_muB": 0.0, "work_function_eV": 4.0}}, "free_atom's_unpaired_electrons": {"r²SCAN+rVV10": 1.0, "RPBE": 1.0, "PBEsol": 1.0}, "bulk_metal_cohesive_energy_eV": {"r²SCAN+rVV10": 3.17, "RPBE": 2.02, "PBEsol": 3.09}, "clean_slab_in_r²SCAN+rVV10": {"work_function_eV": 4.14}, "run_times": ["search for a cluster's structures on the learned potential PET-MAD-S v1.6.0, 2 runs (65 to 66 atoms): 127 to 207 s each on 8 vCPUs (AMD EPYC).", "search for a cluster's structures on the learned potential PET-OMat-S v1.0.0, 2 runs (65 to 66 atoms): 51 to 187 s each on 8 vCPUs (AMD EPYC, Intel Xeon).", "r²SCAN+rVV10 points of a first look at a cluster (first steps chosen on PET-MAD-S v1.6.0, corrected to them), in the DFT code, 9 runs (65 to 66 atoms): 46 to 74 s each on 8 vCPUs (AMD EPYC 9755).", "r²SCAN+rVV10 points of a first look at a cluster (first steps chosen on PET-OMat-S v1.0.0, corrected to them), in the DFT code, 6 runs (65 to 66 atoms): 47 to 85 s each on 8 vCPUs (AMD EPYC 9755).", "r²SCAN+rVV10 points that relax a cluster (first steps chosen on PET-MAD-S v1.6.0, corrected to them), in the DFT code (66 atoms): 361 s on 8 vCPUs (AMD EPYC 9755).", "r²SCAN+rVV10 points that relax a cluster, with the search for lower states (first steps chosen on PET-OMat-S v1.0.0, corrected to them), in the DFT code, 2 runs (65 to 66 atoms): 122 to 151 s each on 16 vCPUs (AMD EPYC).", "r²SCAN+rVV10 points that relax a cluster, with the search for lower states (first steps chosen on PET-MAD-S v1.6.0, corrected to them), in the DFT code, 4 runs (65 to 66 atoms): 192 to 264 s each on 16 vCPUs (Intel Xeon, Intel Xeon 6975P-C).", "RPBE points that relax a cluster, with the search for lower states (first steps chosen on PET-OMat-S v1.0.0, corrected to them), in the DFT code, 2 runs (65 to 66 atoms): 107 to 120 s each on 16 vCPUs (Intel Xeon).", "PBEsol points that relax a cluster, with the search for lower states (first steps chosen on PET-OMat-S v1.0.0, corrected to them), in the DFT code, 2 runs (65 to 66 atoms): 101 to 132 s each on 16 vCPUs (AMD EPYC 9755, Intel Xeon).", "r²SCAN+rVV10 single points of a cluster lifted off its slab, with the search for lower states, in the DFT code, 2 runs (2 atoms): 30 to 43 s each on 8 vCPUs (AMD EPYC 9755, Intel Xeon).", "RPBE points that relax a cluster, with the search for lower states (first steps chosen on PET-MAD-S v1.6.0, corrected to them), in the DFT code (66 atoms): 159 s on 16 vCPUs (Intel Xeon Platinum 8488C).", "PBEsol points that relax a cluster, with the search for lower states (first steps chosen on PET-MAD-S v1.6.0, corrected to them), in the DFT code (66 atoms): 278 s on 16 vCPUs (Intel Xeon).", "r²SCAN+rVV10 relaxation of a bulk metal in the DFT code, 2 runs (1 atoms): 7 to 8 s each on 8 vCPUs (AMD EPYC).", "r²SCAN+rVV10 relaxation of a clean slab (64 atoms): 83 s on 16 vCPUs (AMD EPYC).", "test of whether clusters break a slab's bonds, on the learned potential PET-MAD-S v1.6.0 (68 atoms): 163 s on 4 vCPUs (AMD EPYC).", "test of whether clusters break a slab's bonds, on the learned potential PET-OMat-S v1.0.0 (68 atoms): 86 s on 4 vCPUs (AMD EPYC).", "RPBE relaxation of a bulk metal in the DFT code, 2 runs (1 atoms): 6 to 8 s each on 8 vCPUs (AMD EPYC).", "RPBE relaxation of a clean slab, 2 runs (64 atoms): 8 to 51 s each on 16 vCPUs (AMD EPYC).", "PBEsol relaxation of a bulk metal in the DFT code, 2 runs (1 atoms): 5 to 8 s each on 8 vCPUs (AMD EPYC).", "PBEsol relaxation of a clean slab, 2 runs (64 atoms): 7 to 42 s each on 16 vCPUs (AMD EPYC).", "r²SCAN+rVV10 single point of a clean slab, with the search for lower states, in the DFT code (64 atoms): 96 s on 16 vCPUs (AMD EPYC).", "r²SCAN+rVV10 states of a free atom in the DFT code (1 atoms): 28 s on 8 vCPUs (AMD EPYC).", "RPBE single point of a clean slab, with the search for lower states, in the DFT code (64 atoms): 65 s on 16 vCPUs (AMD EPYC).", "RPBE states of a free atom in the DFT code (1 atoms): 10 s on 8 vCPUs (AMD EPYC).", "PBEsol single point of a clean slab, with the search for lower states, in the DFT code (64 atoms): 65 s on 16 vCPUs (AMD EPYC).", "PBEsol states of a free atom in the DFT code (1 atoms): 9 s on 8 vCPUs (AMD EPYC)."]}